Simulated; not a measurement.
{"series": "Wet etching by F⁻, with 3 further water molecules: Ge–SiH₃, with H or SiH₃ on the centre", "what_changes": "the number of SiH₃ groups on the centre", "about": "These values are gathered from the members' own records, and the series may have further members that aren't given here. A pair of members is compared in the methods that have both. The methods disagree on it if two put it in opposite orders, each by more than any stated margin, and it's otherwise too close to tell if one is within that margin. Signs are counted likewise. A percentage is null where the mean size is within the margin. Agreement between methods doesn't show that they're right.", "quantities": [{"quantity": "the free-energy barrier at 25 °C, in kJ/mol, as the largest rise from the separate reactants, their complex or an intermediate", "methods_and_checks": ["Each cluster is a free molecule, whose name gives the bond that breaks after a dash, or as atoms 1 and 2 of its SMILES, and one step's rate isn't a film's etch rate. The functionals' values are def2-TZVPD single points by PySCF 2.15.1, in SMD water unless another continuum is named, on B3LYP-D4's structures, which a learned potential proposed, and with B3LYP-D4's vibrations. Any CCSD(T) is Psi4 1.11's DLPNO, with MP2's correction to the basis limit and ωB97M-V's solvation. The separate reactants are the cluster alone, and the etchant with its waters, each at 1 mol/L but for water, which is pure. Every method's barrier is along the path whose top is the lowest found by ωB97M-V, though it may start from a minimum beside that path, and every method's highest free energy is on that same path, which needn't be the lowest by the other methods. These calculations missed their check against measurements. ωB97M-V's barriers are 13 kJ/mol (17%) off on average for molecules in water, and order 49 of 53 clearly different pairs rightly, but its differences are about as far off as the measured ones are large. Against films' etch rates it's 27 kJ/mol (30%) off for Si, Ge and their compounds, and 44 (54%) too low for metals' oxides. It orders only 24 of 35 clear pairs of films rightly, and wrongly makes nitride faster than silica in dilute HF, and Ge slower than Si in H₂O₂."], "members": [{"member": "GeH₃–SiH₃", "note": "Direct.", "ωB97M-V": 162.4, "PBE0-D3(BJ)": 163.5, "r²SCAN-D4": 164.2, "LC-ωPBE-D3(BJ)": 180.2, "CCSD(T)": 181.6, "ωB97M-V in C-PCM": 159.3}, {"member": "GeH₂(SiH₃)–SiH₃", "note": "Direct.", "ωB97M-V": 168.5, "PBE0-D3(BJ)": 174.1, "r²SCAN-D4": 174.2, "LC-ωPBE-D3(BJ)": 187.6, "CCSD(T)": 187.1, "ωB97M-V in C-PCM": 164.7}, {"member": "GeH(SiH₃)₂–SiH₃", "note": "Direct.", "ωB97M-V": 173.5, "PBE0-D3(BJ)": 181.0, "r²SCAN-D4": 180.3, "LC-ωPBE-D3(BJ)": 193.1, "ωB97M-V in C-PCM": 175.6}, {"member": "Ge(SiH₃)₃–SiH₃", "note": "Direct.", "ωB97M-V": 182.5, "PBE0-D3(BJ)": 190.3, "r²SCAN-D4": 185.3, "LC-ωPBE-D3(BJ)": 199.6, "ωB97M-V in C-PCM": 180.9}], "agreement": {"margin": 4.0, "all methods": {"on_each_member's_sign": {"agree": 4, "disagree": 0}, "on_each_pair's_order": {"agree": 6, "disagree": 0}}, "PBE0-D3(BJ) against ωB97M-V": {"on_each_member's_sign": {"agree": 4, "disagree": 0}, "on_each_pair's_order": {"agree": 6, "disagree": 0}, "mean_difference": 5.5, "mean_absolute_difference_as_percent_of_the_mean_size": 3.2, "mean_absolute_difference_in_changes_between_members_as_percent_of_their_mean_size": 33.7}, "r²SCAN-D4 against ωB97M-V": {"on_each_member's_sign": {"agree": 4, "disagree": 0}, "on_each_pair's_order": {"agree": 6, "disagree": 0}, "mean_difference": 4.27, "mean_absolute_difference_as_percent_of_the_mean_size": 2.5, "mean_absolute_difference_in_changes_between_members_as_percent_of_their_mean_size": 27.4}, "LC-ωPBE-D3(BJ) against ωB97M-V": {"on_each_member's_sign": {"agree": 4, "disagree": 0}, "on_each_pair's_order": {"agree": 6, "disagree": 0}, "mean_difference": 18.4, "mean_absolute_difference_as_percent_of_the_mean_size": 10.7, "mean_absolute_difference_in_changes_between_members_as_percent_of_their_mean_size": 13.5}, "ωB97M-V in C-PCM against ωB97M-V": {"on_each_member's_sign": {"agree": 4, "disagree": 0}, "on_each_pair's_order": {"agree": 6, "disagree": 0}, "mean_difference": -1.6, "mean_absolute_difference_as_percent_of_the_mean_size": 1.5, "mean_absolute_difference_in_changes_between_members_as_percent_of_their_mean_size": 29.4}, "CCSD(T) against ωB97M-V": {"on_each_member's_sign": {"agree": 2, "disagree": 0}, "on_each_pair's_order": {"agree": 1, "disagree": 0}, "mean_difference": 18.9, "mean_absolute_difference_as_percent_of_the_mean_size": 11.4, "mean_absolute_difference_in_changes_between_members_as_percent_of_their_mean_size": 9.8}}}, {"quantity": "the path's highest free energy above the separate reactants at 25 °C, in kJ/mol", "methods_and_checks": ["Each cluster is a free molecule, whose name gives the bond that breaks after a dash, or as atoms 1 and 2 of its SMILES, and one step's rate isn't a film's etch rate. The functionals' values are def2-TZVPD single points by PySCF 2.15.1, in SMD water unless another continuum is named, on B3LYP-D4's structures, which a learned potential proposed, and with B3LYP-D4's vibrations. Any CCSD(T) is Psi4 1.11's DLPNO, with MP2's correction to the basis limit and ωB97M-V's solvation. The separate reactants are the cluster alone, and the etchant with its waters, each at 1 mol/L but for water, which is pure. Every method's barrier is along the path whose top is the lowest found by ωB97M-V, though it may start from a minimum beside that path, and every method's highest free energy is on that same path, which needn't be the lowest by the other methods. These calculations missed their check against measurements. ωB97M-V's barriers are 13 kJ/mol (17%) off on average for molecules in water, and order 49 of 53 clearly different pairs rightly, but its differences are about as far off as the measured ones are large. Against films' etch rates it's 27 kJ/mol (30%) off for Si, Ge and their compounds, and 44 (54%) too low for metals' oxides. It orders only 24 of 35 clear pairs of films rightly, and wrongly makes nitride faster than silica in dilute HF, and Ge slower than Si in H₂O₂."], "members": [{"member": "GeH₃–SiH₃", "ωB97M-V": 162.4, "PBE0-D3(BJ)": 163.5, "r²SCAN-D4": 164.2, "LC-ωPBE-D3(BJ)": 180.2, "CCSD(T)": 181.6, "ωB97M-V in C-PCM": 159.3}, {"member": "GeH₂(SiH₃)–SiH₃", "ωB97M-V": 168.5, "PBE0-D3(BJ)": 174.1, "r²SCAN-D4": 174.2, "LC-ωPBE-D3(BJ)": 187.6, "CCSD(T)": 187.1, "ωB97M-V in C-PCM": 164.7}, {"member": "GeH(SiH₃)₂–SiH₃", "ωB97M-V": 173.5, "PBE0-D3(BJ)": 181.0, "r²SCAN-D4": 180.3, "LC-ωPBE-D3(BJ)": 193.1, "ωB97M-V in C-PCM": 175.6}, {"member": "Ge(SiH₃)₃–SiH₃", "ωB97M-V": 182.5, "PBE0-D3(BJ)": 190.3, "r²SCAN-D4": 185.3, "LC-ωPBE-D3(BJ)": 199.6, "ωB97M-V in C-PCM": 180.9}], "agreement": {"margin": 4.0, "all methods": {"on_each_member's_sign": {"agree": 4, "disagree": 0}, "on_each_pair's_order": {"agree": 6, "disagree": 0}}, "PBE0-D3(BJ) against ωB97M-V": {"on_each_member's_sign": {"agree": 4, "disagree": 0}, "on_each_pair's_order": {"agree": 6, "disagree": 0}, "mean_difference": 5.5, "mean_absolute_difference_as_percent_of_the_mean_size": 3.2, "mean_absolute_difference_in_changes_between_members_as_percent_of_their_mean_size": 33.7}, "r²SCAN-D4 against ωB97M-V": {"on_each_member's_sign": {"agree": 4, "disagree": 0}, "on_each_pair's_order": {"agree": 6, "disagree": 0}, "mean_difference": 4.27, "mean_absolute_difference_as_percent_of_the_mean_size": 2.5, "mean_absolute_difference_in_changes_between_members_as_percent_of_their_mean_size": 27.4}, "LC-ωPBE-D3(BJ) against ωB97M-V": {"on_each_member's_sign": {"agree": 4, "disagree": 0}, "on_each_pair's_order": {"agree": 6, "disagree": 0}, "mean_difference": 18.4, "mean_absolute_difference_as_percent_of_the_mean_size": 10.7, "mean_absolute_difference_in_changes_between_members_as_percent_of_their_mean_size": 13.5}, "ωB97M-V in C-PCM against ωB97M-V": {"on_each_member's_sign": {"agree": 4, "disagree": 0}, "on_each_pair's_order": {"agree": 6, "disagree": 0}, "mean_difference": -1.6, "mean_absolute_difference_as_percent_of_the_mean_size": 1.5, "mean_absolute_difference_in_changes_between_members_as_percent_of_their_mean_size": 29.4}, "CCSD(T) against ωB97M-V": {"on_each_member's_sign": {"agree": 2, "disagree": 0}, "on_each_pair's_order": {"agree": 1, "disagree": 0}, "mean_difference": 18.9, "mean_absolute_difference_as_percent_of_the_mean_size": 11.4, "mean_absolute_difference_in_changes_between_members_as_percent_of_their_mean_size": 9.8}}}]}